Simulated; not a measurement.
{"reaction": "Nb(CH3)3Cl2 + H → Nb(CH3)3Cl + HCl", "what": "Abstraction in the gas: H takes Cl from Nb.", "about": "One reaction of two uncharged molecules in the gas. The first is a precursor for atomic layer or chemical vapour deposition, a fragment of one or the product of its earlier exchanges, and the other a co-reactant, etchant, by-product or radical that it may meet. Such reactions run where doses overlap, and are only analogues of those on a surface. The reaction was listed by rule, so the same pair may react faster in another way, and its molecules may never have been made. Each is taken as a monomer, though some, such as BH3 and many of Al's, dimerise. Formulas show which atoms are joined, and no multiple bonds.", "method": {"program": "PySCF 2.15.1, in Gaussian basis sets with density fitting. Elements beyond Kr have scalar-relativistic core potentials, and lighter ones no relativity.", "search": "The learned potential OrbMol-v2 searched each molecule's shapes, conformers and spins. It sought the path from random guesses with the bonds half made, and by drawing the free molecules together, and followed each saddle down on both sides. Isomers of one complex are taken to interconvert freely.", "structures": "The lowest few forms of each molecule and the lowest path's saddles were relaxed in ωB97X-D3(BJ), in def2-TZVP with def2-SVP on C and H. So were that path's intermediates, and the reactants' complex and the deepest one where the potential binds them by over 34 kJ/mol, in one whole spin. That functional also gave the harmonic vibrations (by finite differences), the dipoles, the Mayer bond orders and the Hirshfeld charges, whose free atoms are spherical, spin-restricted Hartree–Fock ones.", "energies": "Single points on those structures in def2-TZVPD, with no counterpoise correction. ωB97M-V is the main method, and each molecule has the spin that is lowest in it. Open shells are unrestricted, and so is a singlet saddle, pair's complex or molecule with a partly filled d shell, where ωB97X-D3(BJ) finds that lower. Those states were tested for stability only in that functional, from which the others start. The d⁰ molecules of Cr, Ru and Os were tested too, unless a doubt says otherwise, but are taken as open shells only where all four functionals prefer that by 8 kJ/mol or more, since exact exchange favours it. Other singlet molecules are restricted and untested. r²SCAN has no exact exchange, and usually puts barriers too low. Spin–orbit coupling is left out, but for the levels of free O, OH and halogen atoms, which are from separate first-order PBE0 runs in our DFT code.", "CCSD(T)": "On restricted Hartree–Fock orbitals with a frozen core, in def2-TZVPP, plus MP2's change on going to def2-QZVPP. It isn't extrapolated to a complete basis. Transition metals' outer s and p shells, and the d shells of Ga to Br and In to I, are correlated in these valence bases with no counterpoise correction, which overbinds their saddles and complexes (by up to 26 kJ/mol, or 39%, in a few tests in MP2).", "thermal_terms": "Ideal gases at 1 bar, of rigid rotors with unscaled harmonic vibrations, each in one conformer. The entropy of modes under about 100 cm⁻¹ is damped by Grimme's formula. All the methods share these terms.", "rates": "Transition-state theory from the free reactants over each saddle, with Eckart's tunnelling. That is in series with their meeting, as hard spheres 5 Å across, and with the products' parting, by detailed balance with such a meeting (or for a single product, with its falling apart at kT/h). They're forward rates, in the limit of high pressure, with any complex in a steady state. An error of 10 kJ/mol changes one eightfold at 300 °C. The shared entropies' error can be tenfold too, and isn't in the spread."}, "known_errors": ["Against measurements on small molecules, ωB97M-V missed three of our five marks. Its reaction enthalpies are off by 7 kJ/mol on average (8%) in 27 cases with no transition metal, which passed, and by 20 (24%) in 14 with one, which missed. Its 16 rates of abstraction are off threefold on average, which passed. Its 12 other rates are off twentyfold, and their changes between like cases by 106%, which missed. The worst are its only two of transition metals: Ti(NMe2)4 with NH3 is ten million times too slow, for no known reason, and Fe(CO)4 with H2, which changes spin, 20,000 times too fast. Its 20 activation energies are off by 7 kJ/mol (42%), which missed. In that order CCSD(T), which lacks that Ti case, is off by 6%, 16%, elevenfold, eightfold and 21%. Four more cases have no calculated rate. Nearly all the rates are of silanes and germanes, and none is of Mo, W, Ru, Rh or Ir, nor of an exchange between centres, a silylation, an addition to an oxo or a transfer of O.", "In 47 random cases with a rate, most of them small, a separate search from other random starts gave one over ten times higher in 1 (2%), by 300,000 times, and over ten times lower in 2.", "DFT refines only the potential's lowest saddle for a stage, unless that fails. "], "molecules": {"Nb(CH3)3Cl2": {"spin": "singlet", "reacting_bonds": ["Nb–Cl 2.32 Å, order 1.15"], "charges_e": ["Nb +0.79"], "dipole_D": 0.05, "symmetry_number": 6}, "H": {"spin": "doublet", "dipole_D": 0.0, "symmetry_number": 1}, "Nb(CH3)3Cl": {"spin": "doublet", "charges_e": ["Nb +0.73"], "dipole_D": 2.04, "symmetry_number": 1}, "HCl": {"spin": "singlet", "reacting_bonds": ["H–Cl 1.28 Å, order 0.99"], "dipole_D": 1.26, "symmetry_number": 1}}, "reaction_enthalpy_at_298_K_kJ_mol": {"ωB97M-V": -66.9, "PW6B95-D3(BJ)": -53.6, "PBE0-D3(BJ)": -50.9, "r²SCAN-D4": -35.1, "CCSD(T)": -50.9, "range": "31.8 kJ/mol, 62% of their mean size", "signs": "agree"}, "of_which_zero_point_kJ_mol": 5.4, "reaction_entropy_at_298_K_J_mol_K": 70.7, "ωB97M-V_reaction_free_energy_at_1_bar_kJ_mol": {"100 °C": -93.6, "200 °C": -101.2, "300 °C": -108.6, "400 °C": -115.9}, "paths": [{"whole_spin": "doublet", "tries": 176, "path": "The lowest that one search found. A lower one may exist.", "another_search": "Those tries were in two searches, and the other's path is 1.2 powers of ten slower at 300 °C in ωB97M-V.", "stages": [{"saddle_between": "the reactants' complex and the products' complex, by descents in DFT", "imaginary_mode_cm-1": "1584i", "enthalpy_over_the_free_reactants_at_298_K_kJ_mol": {"ωB97M-V": 30.6, "PW6B95-D3(BJ)": 17.4, "PBE0-D3(BJ)": 12.2, "r²SCAN-D4": -0.9, "CCSD(T)": 30.0, "range": "31.5 kJ/mol, 173% of their mean size", "signs": "too near zero to tell"}, "of_which_zero_point_kJ_mol": 2.8, "entropy_at_298_K_J_mol_K": -82.2, "parting": ["Nb–Cl 2.36 Å, order 0.98"], "forming": ["H–Cl 1.74 Å, order 0.30"], "other_bonds_between_the_two": ["Nb–H 3.35 Å, order 0.15"], "charge_on_the_first_reactants_atoms_e": -0.01, "spin_on_them": 0.48, "structure_Å": "Nb 0.00 0.00 0.00; C 1.85 -0.03 1.02; H 2.25 1.00 1.08; H 2.57 -0.64 0.44; H 1.77 -0.45 2.04; C -1.32 1.66 0.24; H -0.84 2.59 -0.10; H -2.21 1.47 -0.39; H -1.65 1.77 1.29; C -0.62 -1.71 -1.11; H -1.70 -1.61 -1.35; H -0.06 -1.80 -2.06; H -0.48 -2.63 -0.52; Cl 0.90 0.97 -1.90; Cl -1.00 -0.99 1.89; H 0.22 -1.23 3.11"}], "lowest_complexes_found": [{"what": "the products' complex", "enthalpy_over_the_free_reactants_at_298_K_kJ_mol": {"ωB97M-V": -66.1, "PW6B95-D3(BJ)": -51.5, "PBE0-D3(BJ)": -49.1, "r²SCAN-D4": -33.5, "range": "32.6 kJ/mol, 65% of their mean size", "signs": "agree"}, "entropy_at_298_K_J_mol_K": -51.0, "parting": ["Nb–Cl 2.78 Å, order 0.30"], "forming": ["H–Cl 1.28 Å, order 0.95"], "charge_on_the_first_reactants_atoms_e": -0.16, "spin_on_them": 1.0}]}], "rates": {"°C": [100, 200, 300, 400], "log10_rate_constant_cm3_per_molecule_and_s": {"ωB97M-V": [-14.2, -13.4, -12.8, -12.4], "PW6B95-D3(BJ)": [-12.5, -12.0, -11.6, -11.4], "PBE0-D3(BJ)": [-11.8, -11.4, -11.2, -11.0], "r²SCAN-D4": [-10.4, -10.3, -10.2, -10.1], "CCSD(T)": [-14.1, -13.3, -12.8, -12.3], "range": [3.8, 3.1, 2.6, 2.3]}, "ωB97M-V_log10_chance_per_collision": [-5.6, -4.8, -4.3, -3.8], "ωB97M-V_limited_at_300_°C_by": "a saddle", "ωB97M-V_tunnelling_factor_at_the_highest_saddle": [5.7, 2.8, 2.0, 1.7]}, "run_times": ["search over shapes, conformers and spins, with the learned potential OrbMol-v2, 3 runs (2 to 15 atoms): 10 to 43 s each on 4 vCPUs (AMD EPYC).", "ωB97X-D3(BJ) relaxations and vibrations, and single points in four functionals, in PySCF, 2 runs (14 to 15 atoms): 546 to 662 s each on 8 vCPUs (AMD EPYC).", "ωB97X-D3(BJ) relaxations and vibrations, and single points in four functionals, in PySCF, 2 runs (1 to 2 atoms): 3 to 8 s each on 4 vCPUs (AMD EPYC).", "search for a reaction's path, with the learned potential OrbMol-v2, 2 runs (16 atoms): 422 to 464 s each on 16 vCPUs (AMD EPYC).", "ωB97X-D3(BJ) saddle search and vibrations, and single points in four functionals, in PySCF, 2 runs (16 atoms): 1,991 to 2,412 s each on 8 vCPUs (AMD EPYC, Intel Xeon).", "ωB97X-D3(BJ) relaxation of a complex, its vibrations, and single points in four functionals, in PySCF, 2 runs (16 atoms): 1,717 to 1,745 s each on 8 vCPUs (AMD EPYC).", "CCSD(T) in a triple-zeta basis, and MP2 in that and a quadruple-zeta one, in PySCF, 2 runs (16 atoms): 7,236 to 10,080 s each on 32 vCPUs (AMD EPYC, Intel Xeon).", "CCSD(T) in a triple-zeta basis, and MP2 in that and a quadruple-zeta one, in PySCF, 2 runs (14 to 15 atoms): 2,659 to 5,687 s each on 16 vCPUs (AMD EPYC, Intel Xeon).", "CCSD(T) in a triple-zeta basis, and MP2 in that and a quadruple-zeta one, in PySCF, 2 runs (1 to 2 atoms): 2 to 4 s each on 4 vCPUs (AMD EPYC)."]}